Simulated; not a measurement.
{"formula": "CmAtBr2", "space_group": "C2/m", "property": "magnetic ground state among collinear orders", "method": {"name": "r²SCAN+rVV10", "program": "dft", "known_error": "On compounds of Ce, Yb and the actinides in our tests, it told rightly whether a magnet has a net moment or is an antiferromagnet in 29 of 41, and gave moments to 30 of 43 that have no magnetic order."}, "notes": ["The moments are spins alone, and a site's is that within a sphere whose radius is about 0.4 of its atom's shortest bond.", "The values with spin–orbit coupling rest on a further run, with no atom moved and the spins started along c. All the others leave it out.", "Nearly all the compounds of At and Cm from which the hull is built are copies of like elements' compounds, so a missing competing phase is likelier than usual.", "Spin–orbit coupling, left out unless a result names it, is strong in At. In our r²SCAN tests it raised four astatides' formation energies by 0.2 eV per At atom, lowered KAtF₄'s by as much, and narrowed the astatides' gaps by up to 0.9 eV.", "The gap of a halide in r²SCAN+rVV10 is typically 25 to 35% too narrow, by our tests.", "With spin–orbit coupling a gap in r²SCAN+rVV10 is usually too narrow, so it needn't be nearer the real one than the gap without."], "caution": "Some of these results are doubtful; see the notes after them.", "structure": {"cell": {"a": 7.19, "b": 13.418, "c": 6.893, "beta": 104.36}, "sites": [["Cm", "4g", 0, 0.1673, 0], ["At", "4i", 0.235, 0, 0.2816], ["Br", "8j", 0.2678, 0.1836, 0.7572]], "relaxed_in": "r²SCAN+rVV10", "starting_structure": "a guess, made by putting other elements into another crystal's structure, with its cell estimated from like compounds, by learned potentials and a fit to DFT's volumes"}, "values": {"magnetic_order": "antiferromagnetic", "kind_of_order_is_decided_in_this_method": true, "net_moment_μB_per_formula_unit": 0.0, "site_moments_μB": {"Cm": [6.74, -6.74]}, "with_spin_orbit": {"sizes_of_spin_moments_μB": {"Cm": 6.57}}, "without_it_on_the_same_k_points": {"sizes_of_spin_moments_μB": {"Cm": 6.74}}, "list_of_orders": [{"order": "spins opposed in all of the Cm–Cm pairs at 4.23 Å, all at 4.49 Å and all at 6.90 Å", "energy_meV_per_magnetic_atom": -8.0}, {"order": "the ground state's order (spins opposed in all of the Cm–Cm pairs at 4.23 Å, all at 4.49 Å and none at 6.90 Å)", "energy_meV_per_magnetic_atom": -8.0}, {"order": "spins opposed in all of the Cm–Cm pairs at 4.23 Å, none at 4.49 Å and all at 6.90 Å", "energy_meV_per_magnetic_atom": -6.5}, {"order": "spins opposed in all of the Cm–Cm pairs at 4.23 Å, none at 4.49 Å and none at 6.90 Å", "energy_meV_per_magnetic_atom": -6.4}, {"order": "parallel spins", "energy_meV_per_magnetic_atom": 0}]}, "ground_state": {"method": "r²SCAN+rVV10", "program": "dft", "energy_above_hull_meV_per_atom": 41}, "notes_on_the_results": {"notes": ["By their coarse meshes of k-points, the list's energies can be several meV off.", "Spins are opposed in all of the Cm–Cm pairs at 4.22 Å and in all at 4.49 Å. The spins form alternating (010) layers, 2.2 to 4.5 Å apart.", "This is the lowest state found from 12 collinear starts. The list's distances and energies, per Cm, are from rougher runs with fewer k-points, on the structure relaxed from parallel spins. With the two compared states relaxed and with the full k-points, this state lies 7.9 meV per Cm below parallel spins. The list leaves out further states, from −4.9 up."]}}